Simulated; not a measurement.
{"series": "The ideal strength of fcc crystals in tension along [1 1 0]", "what_changes": "the crystal", "about": "These values are gathered from the members' own records, and the series may have further members that aren't given here. A pair of members is compared in the methods that have both. The methods disagree on it if two put it in opposite orders, each by more than any stated margin, and it's otherwise too close to tell if one is within that margin. Signs are counted likewise. A percentage is null where the mean size is within the margin. Agreement between methods doesn't show that they're right.", "quantities": [{"quantity": "the peak stress, in GPa", "methods_and_checks": ["The ideal strength is the first peak of the true stress against the engineering strain, along a path that keeps the cell's periodicity and the symmetry that the load leaves. It is an upper bound for a crystal with no defects, and real ones usually fail far below it. Each functional followed its own path in VASP 6.6.1 (a patched build). On the cases calculated so far, the main method missed its check against published measurements, most of them taken from abstracts or at second hand: the limit in tension should be at least the strength of the best whiskers, nanowires and sheets, and was 2.4 times that at the median of 31 axes. But it was over 10% below in 5, mostly fcc metals along [1 1 0], whose measurements are themselves doubtful. Over all, the order was right in 84% of the pairs whose measurements differ by over 30%."], "members": [{"member": "fcc Al", "r2SCAN": 6.28, "PBEsol": 4.98, "RPBE": 4.5}, {"member": "fcc Co", "note": "In PBEsol the path becomes unstable at about 5.5% strain and 11.9 GPa, which is 86% of its highest stress, by a soft phonon at q = (0.5, 0.5, -0.5). Beyond that the crystal would leave this path. It may fail there, or turn into a less symmetric form that carries more, which wasn't followed.", "PBEsol": 13.9, "r2SCAN": 10.9, "RPBE": 9.34}, {"member": "fcc Ni", "PBEsol": 11.5, "r2SCAN": 11.6, "RPBE": 9.27}, {"member": "fcc Cu", "r2SCAN": 5.41, "PBEsol": 5.66, "RPBE": 4.43}, {"member": "fcc Ru", "note": "In r²SCAN the path becomes unstable at about 4.8% strain and 20.3 GPa, which is 51% of its highest stress, by a soft phonon at q = (1, 0, 0). Beyond that the crystal would leave this path. It may fail there, or turn into a less symmetric form that carries more, which wasn't followed.", "r2SCAN": 39.9, "PBEsol": 40.9, "RPBE": 35.1}, {"member": "fcc Rh", "r2SCAN": 19.8, "PBEsol": 22.3, "RPBE": 17.9}, {"member": "fcc Pd", "note": "r²SCAN gives the unstrained Pd moments of up to 0.46 μB, which lower it by 13 meV an atom. It isn't a ferromagnet, so that was taken as the functional's error, and its own atoms were given no moments. At the highest stress, r²SCAN has a state with moments of up to 0.3 μB that is 1.3 meV an atom lower. On the same structure its stress is about 4.31 GPa, against 3.8 without spin.", "r2SCAN": 3.8, "PBEsol": 4.77, "RPBE": 3.5}, {"member": "fcc Ag", "r2SCAN": 2.67, "PBEsol": 3.23, "RPBE": 2.15}, {"member": "fcc Ir", "note": "In r²SCAN the path becomes unstable at about 7.5% strain and 28.7 GPa, which is 95% of its highest stress, by a soft phonon at q = (0.5, 0.5, -0.5). Beyond that the crystal would leave this path. It may fail there, or turn into a less symmetric form that carries more, which wasn't followed.", "r2SCAN": 30.3, "PBEsol": 31.5, "RPBE": 26.9}, {"member": "fcc Pt", "note": "r²SCAN gives the unstrained Pt moments of up to 0.41 μB, which lower it by 3 meV an atom. It isn't a ferromagnet, so that was taken as the functional's error, and its own atoms were given no moments. Pt's strength depends on the smearing. In a test of one shear in PBEsol, raising that from 0.2 to 0.35 eV raised the peak by 14%.", "r2SCAN": 1.71, "PBEsol": 2.89, "RPBE": 1.97}, {"member": "fcc Au", "note": "The peak in r²SCAN, PBEsol and RPBE is under 1.5 GPa. The k-mesh can move a metal's stress by a few tenths of a GPa, so it is rough, and may be a ripple that hides a later peak.", "r2SCAN": 0.98, "PBEsol": 1.36, "RPBE": 0.91}], "agreement": {"margin": 0.2, "all methods": {"on_each_member's_sign": {"agree": 11, "disagree": 0}, "on_each_pair's_order": {"agree": 52, "disagree": 2, "too_close_to_tell": 1}}, "PBEsol against r2SCAN": {"on_each_member's_sign": {"agree": 11, "disagree": 0}, "on_each_pair's_order": {"agree": 53, "disagree": 2}, "mean_difference": 0.876, "mean_absolute_difference_as_percent_of_the_mean_size": 9.3, "mean_absolute_difference_in_changes_between_members_as_percent_of_their_mean_size": 9.6}, "RPBE against r2SCAN": {"on_each_member's_sign": {"agree": 11, "disagree": 0}, "on_each_pair's_order": {"agree": 52, "disagree": 0, "too_close_to_tell": 3}, "mean_difference": -1.58, "mean_absolute_difference_as_percent_of_the_mean_size": 13.4, "mean_absolute_difference_in_changes_between_members_as_percent_of_their_mean_size": 12.7}}}, {"quantity": "the strain at the peak, in per cent", "methods_and_checks": ["The ideal strength is the first peak of the true stress against the engineering strain, along a path that keeps the cell's periodicity and the symmetry that the load leaves. It is an upper bound for a crystal with no defects, and real ones usually fail far below it. Each functional followed its own path in VASP 6.6.1 (a patched build). On the cases calculated so far, the main method missed its check against published measurements, most of them taken from abstracts or at second hand: the limit in tension should be at least the strength of the best whiskers, nanowires and sheets, and was 2.4 times that at the median of 31 axes. But it was over 10% below in 5, mostly fcc metals along [1 1 0], whose measurements are themselves doubtful. Over all, the order was right in 84% of the pairs whose measurements differ by over 30%."], "members": [{"member": "fcc Al", "r2SCAN": 12.5, "PBEsol": 13.8, "RPBE": 15.0}, {"member": "fcc Co", "note": "In PBEsol the path becomes unstable at about 5.5% strain and 11.9 GPa, which is 86% of its highest stress, by a soft phonon at q = (0.5, 0.5, -0.5). Beyond that the crystal would leave this path. It may fail there, or turn into a less symmetric form that carries more, which wasn't followed.", "PBEsol": 8.6, "r2SCAN": 6.9, "RPBE": 6.8}, {"member": "fcc Ni", "PBEsol": 8.5, "r2SCAN": 8.5, "RPBE": 8.5}, {"member": "fcc Cu", "r2SCAN": 7.5, "PBEsol": 7.5, "RPBE": 7.5}, {"member": "fcc Ru", "note": "In r²SCAN the path becomes unstable at about 4.8% strain and 20.3 GPa, which is 51% of its highest stress, by a soft phonon at q = (1, 0, 0). Beyond that the crystal would leave this path. It may fail there, or turn into a less symmetric form that carries more, which wasn't followed.", "r2SCAN": 15.0, "PBEsol": 15.0, "RPBE": 15.0}, {"member": "fcc Rh", "r2SCAN": 10.0, "PBEsol": 10.0, "RPBE": 10.0}, {"member": "fcc Pd", "note": "r²SCAN gives the unstrained Pd moments of up to 0.46 μB, which lower it by 13 meV an atom. It isn't a ferromagnet, so that was taken as the functional's error, and its own atoms were given no moments. At the highest stress, r²SCAN has a state with moments of up to 0.3 μB that is 1.3 meV an atom lower. On the same structure its stress is about 4.31 GPa, against 3.8 without spin.", "r2SCAN": 10.0, "PBEsol": 10.0, "RPBE": 10.0}, {"member": "fcc Ag", "r2SCAN": 7.5, "PBEsol": 7.5, "RPBE": 7.5}, {"member": "fcc Ir", "note": "In r²SCAN the path becomes unstable at about 7.5% strain and 28.7 GPa, which is 95% of its highest stress, by a soft phonon at q = (0.5, 0.5, -0.5). Beyond that the crystal would leave this path. It may fail there, or turn into a less symmetric form that carries more, which wasn't followed.", "r2SCAN": 10.0, "PBEsol": 10.0, "RPBE": 10.0}, {"member": "fcc Pt", "note": "r²SCAN gives the unstrained Pt moments of up to 0.41 μB, which lower it by 3 meV an atom. It isn't a ferromagnet, so that was taken as the functional's error, and its own atoms were given no moments. Pt's strength depends on the smearing. In a test of one shear in PBEsol, raising that from 0.2 to 0.35 eV raised the peak by 14%.", "r2SCAN": 3.0, "PBEsol": 3.8, "RPBE": 3.4}, {"member": "fcc Au", "note": "The peak in r²SCAN, PBEsol and RPBE is under 1.5 GPa. The k-mesh can move a metal's stress by a few tenths of a GPa, so it is rough, and may be a ripple that hides a later peak.", "r2SCAN": 4.3, "PBEsol": 5.0, "RPBE": 5.0}], "agreement": {"margin": 2.0, "all methods": {"on_each_member's_sign": {"agree": 11, "disagree": 0}, "on_each_pair's_order": {"agree": 37, "disagree": 0, "too_close_to_tell": 18}}, "PBEsol against r2SCAN": {"on_each_member's_sign": {"agree": 11, "disagree": 0}, "on_each_pair's_order": {"agree": 38, "disagree": 0, "too_close_to_tell": 17}, "mean_difference": 0.409, "mean_absolute_difference_as_percent_of_the_mean_size": 4.7, "mean_absolute_difference_in_changes_between_members_as_percent_of_their_mean_size": 16.0}, "RPBE against r2SCAN": {"on_each_member's_sign": {"agree": 11, "disagree": 0}, "on_each_pair's_order": {"agree": 40, "disagree": 0, "too_close_to_tell": 15}, "mean_difference": 0.318, "mean_absolute_difference_as_percent_of_the_mean_size": 3.9, "mean_absolute_difference_in_changes_between_members_as_percent_of_their_mean_size": 15.5}}}]}